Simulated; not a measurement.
{"property": "segregation of a dopant, solute or vacancy to a planar fault", "host": "InN", "host_structure": "wurtzite", "fault": "inversion domain boundary of the type IDB* on (1 0 -1 0)", "guest": "Se on a site of N, at a charge of +1", "series": ["Guests on sites of N at the inversion domain boundary of the type IDB* on (1 0 -1 0) in wurtzite InN"], "definition": "A segregation energy is that of the cell with the guest at a site, less that with it at the reference, 8.2 Å from the fault's middle. A negative one means that the fault binds the guest. The two elements change places across the boundary, and one side is shifted by c/2, so that as built no like atoms bond. The cell has a uniform background of opposite charge, and no free carriers. The record is for this charge alone, which needn't be the stable one.", "method": "r²SCAN, with plane waves and PAW, in a fixed periodic cell of 288 sites, in which the faults lie 18 Å apart and the guest 10.6 Å from its images. The learned potential PET-MAD, which knows no charge, relaxed 24 starts, with the guest or its neighbours pushed off each site. r²SCAN relaxed every atom, from each ideal site, shaken and without symmetry. The plane waves faded out smoothly about a cutoff of 510 eV, with Gaussian smearing of 0.01 eV, and energies are taken to zero width. The k-mesh was 2×2×1, shifted off Γ. The DFT code's search for lower electronic states ran on each final structure, and included magnetic ones. HSE06 and PBEsol repeated the main sites as single points on r²SCAN's structures, at 480 and 480 eV. The structures were scaled by 0.998 for PBEsol, which brings the pure host to that functional's own volume. There is no spin–orbit coupling, and no vibration or temperature. Neighbours are listed out to 2.64 Å, or to 1.22 times the nearest one's distance if that is more.", "known_errors": "No segregation energy has been checked against a measurement. Wider or longer cells moved ten guests' energies by 0.003 eV (3%) on average, and at most by 0.019. A search with about three times the starts, and harder shakes, changed one of 32 cases drawn at random by over 0.01 eV: an interstitial H, by 0.08. None of those guests had a lone pair.", "segregation_energy_on_the_site_nearest_the_fault's_middle_eV": {"r2SCAN": -0.002, "HSE06": 0.032, "PBEsol": -0.005}, "agreement": "A method is within 0.01 of zero, so the sign is unsure. They span 0.037, or 285% of their mean size.", "lowest_site_near_the_fault": {"height_ang": -4.13, "segregation_energy_eV": {"r2SCAN": -0.056, "HSE06": -0.057, "PBEsol": -0.051}}, "sites": [{"height_ang": -1.08, "segregation_energy_eV": {"r2SCAN": -0.002, "HSE06": 0.032, "PBEsol": -0.005}, "r2SCAN": {"without_the_guest": {"neighbours_ang": "2 In at 2.141, 1 In at 2.161, 1 In at 2.207", "bader_charge_e": -1.56}, "neighbours_ang": "2 In at 2.536, 1 In at 2.563, 1 In at 2.677", "move_off_the_site_ang": 0.17, "bader_charge_e": -0.97, "gap_on_a_mesh_that_misses_the_band_edges_eV": 1.12}}, {"height_ang": -2.08, "segregation_energy_eV": {"r2SCAN": 0.172, "HSE06": 0.178, "PBEsol": 0.162}, "r2SCAN": {"without_the_guest": {"neighbours_ang": "2 In at 2.145, 2 In at 2.166", "bader_charge_e": -1.55}, "neighbours_ang": "2 In at 2.539, 2 In at 2.583", "move_off_the_site_ang": 0.06, "bader_charge_e": -0.93, "gap_on_a_mesh_that_misses_the_band_edges_eV": 1.11}}, {"height_ang": -4.13, "segregation_energy_eV": {"r2SCAN": -0.056, "HSE06": -0.057, "PBEsol": -0.051}, "r2SCAN": {"without_the_guest": {"neighbours_ang": "2 In at 2.160, 2 In at 2.167", "bader_charge_e": -1.55}, "neighbours_ang": "2 In at 2.558, 2 In at 2.588", "move_off_the_site_ang": 0.06, "bader_charge_e": -0.95, "gap_on_a_mesh_that_misses_the_band_edges_eV": 1.12}}, {"height_ang": -5.15, "segregation_energy_eV": {"r2SCAN": 0.014}, "r2SCAN": {"without_the_guest": {"neighbours_ang": "3 In at 2.160, 1 In at 2.171", "bader_charge_e": -1.55}, "neighbours_ang": "2 In at 2.557, 1 In at 2.573, 1 In at 2.589", "move_off_the_site_ang": 0.05, "bader_charge_e": -0.94, "gap_on_a_mesh_that_misses_the_band_edges_eV": 1.12}}, {"height_ang": -7.2, "segregation_energy_eV": {"r2SCAN": -0.009}, "r2SCAN": {"without_the_guest": {"neighbours_ang": "3 In at 2.162, 1 In at 2.170", "bader_charge_e": -1.55}, "neighbours_ang": "2 In at 2.558, 1 In at 2.573, 1 In at 2.589", "move_off_the_site_ang": 0.04, "bader_charge_e": -0.95, "gap_on_a_mesh_that_misses_the_band_edges_eV": 1.14}}, {"height_ang": -8.22, "role": "the reference", "stands_at_eV": 0.0, "r2SCAN": {"without_the_guest": {"neighbours_ang": "3 In at 2.161, 1 In at 2.171", "bader_charge_e": -1.55}, "neighbours_ang": "2 In at 2.558, 1 In at 2.571, 1 In at 2.589", "move_off_the_site_ang": 0.04, "bader_charge_e": -0.95, "gap_on_a_mesh_that_misses_the_band_edges_eV": 1.14}}], "clean_fault_r2SCAN": {"energy_mJ_per_m2": 209, "expansion_along_the_normal_ang": 0.058, "volume_for_each_site_ang3": 15.64}, "perfect_crystal_r2SCAN": {"space_group": "P6_3mc (186)", "unstrained_cell_to_which_the_indices_refer": {"a_ang": 3.548, "b_ang": 3.548, "c_ang": 5.722, "alpha": 90.0, "beta": 90.0, "gamma": 120.0}, "bulk_modulus_at_fixed_shape_and_sites_GPa": 140, "unstrained_gap_eV": 0.08}, "structures_r2SCAN": {"about": "The atoms are those nearest the guest, in Å from it, with z along the fault's normal.", "cell_ang": [[10.643, 0.0, 0.0], [0.0, 11.444, 0.0], [0.0, 0.0, 36.984]], "at_a_height_of_-1.08_ang": ["Se 0.000 0.000 0.000", "In -2.094 -0.674 -1.262", "In 2.094 -0.674 -1.262", "In 0.000 0.313 2.544", "In 0.000 2.676 0.049", "N 0.000 2.459 2.190", "In 0.000 -3.342 -0.076", "N -1.815 -2.789 -1.113", "N 1.815 -2.789 -1.113", "N 3.584 0.172 -0.037", "N -3.584 0.172 -0.037", "N -1.811 0.158 -3.190", "N 1.811 0.158 -3.190", "N -1.779 3.076 -1.050", "N 1.779 3.076 -1.050", "N -1.818 -0.507 3.224", "N 1.818 -0.507 3.224", "N 0.000 -3.347 2.088"], "at_the_reference": ["Se 0.000 0.000 0.000", "In 2.059 -0.864 1.248", "In -2.059 -0.864 1.247", "In -0.001 -0.869 -2.420", "In 0.000 2.589 0.027", "In 0.000 -3.560 0.023", "N -0.001 2.912 -2.078", "N 3.581 -0.028 0.021", "N -3.582 -0.028 0.021", "N 1.815 2.916 1.087", "N -1.816 2.916 1.087", "N 1.813 -0.033 -3.138", "N -1.815 -0.033 -3.138", "N -0.001 -2.981 -2.073", "N 1.805 -2.981 1.084", "N -1.806 -2.981 1.084", "N 1.812 -0.026 3.182", "N -1.812 -0.026 3.182"]}, "run_times": ["r²SCAN relaxation of the perfect crystal, in the DFT code (4 atoms): 14 s on 8 vCPUs (AMD EPYC).", "a search of a boundary's structures on the learned potential PET-MAD (48 atoms): 53 s on 16 vCPUs (AMD EPYC).", "r²SCAN relaxation of a fault, with single points of it and of the perfect crystal, in the DFT code (48 atoms): 321 s on 16 vCPUs (AMD EPYC).", "a search of a guest's sites and forms on the learned potential PET-MAD (288 atoms): 242 s on 16 vCPUs (Intel Xeon).", "r²SCAN runs of the wide cell without a guest, in the DFT code, 2 runs (288 atoms): 63 to 540 s each on 16 vCPUs (Intel Xeon).", "r²SCAN relaxation and single point of a guest at one site, in the DFT code, 5 runs (288 atoms): 1,186 to 2,834 s each on 16 vCPUs (AMD EPYC, Intel Xeon).", "r²SCAN relaxation and single point of a guest at one site, in the DFT code (288 atoms): 34 s on one H100.", "HSE06 single points on r²SCAN's structures, in the DFT code (288 atoms): 219 s on one H100.", "PBEsol search for the perfect crystal's volume, in the DFT code (4 atoms): 5 s on 8 vCPUs (AMD EPYC).", "PBEsol single points on r²SCAN's structures, in the DFT code, 3 runs (288 atoms): 23 to 24 s each on one H100.", "PBEsol single points on r²SCAN's structures, in the DFT code (288 atoms): 1,602 s on 16 vCPUs (Intel Xeon Platinum 8488C)."]}